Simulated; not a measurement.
{"formula": "FrTl3Br8", "space_group": "P-3m1", "property": "Bader charges", "method": {"name": "r²SCAN+rVV10, with Bader's analysis of the density", "program": "our DFT code", "known_error": "In our tests on over 100 crystals, our DFT code's and VASP's mean charges of an element differed by 0.01 e in the median, and by about 0.3 e at most, in perchlorates, where our DFT code's match a calculation with all the electrons."}, "notes": ["Sites are numbered by element in the order of the structure's list, and are given only where an element's atoms differ by 0.05 e or more.", "A Bader charge is not an oxidation state: in a salt it's usually smaller, and in an alloy it also counts how the atoms share the space.", "Our own script averages the atoms' charges, and gives any maximum of the density on a bond between two like atoms of a non-metal or metalloid to those atoms.", "The values leave out spin–orbit coupling.", "The remaining notes are on the crystal's structure and ground state.", "Nearly all the compounds of Fr from which the hull is built are copies of like elements' compounds, so a missing competing phase is likelier than usual.", "The gap of a halide in r²SCAN+rVV10 is typically 25 to 35% too narrow, by our tests."], "values": {"mean_charges_e": {"Fr": 0.88, "Tl": 0.98, "Br": -0.48}, "charges_of_unlike_sites_e": {"Tl1": 0.76, "Tl2": 1.09}, "mean_basin_volumes_Å3": {"Fr": 47.7, "Tl": 27.3, "Br": 43.7}}, "structure": {"cell": {"a": 7.96, "c": 10.768}, "sites": [["Fr", "1a", 0, 0, 0], ["Tl", "1b", 0, 0, 0.5], ["Tl", "2d", "1/3", "2/3", 0.1901], ["Br", "2d", "1/3", "2/3", 0.9516], ["Br", "6i", 0.1583, 0.8417, 0.2793]], "relaxed_in": "r²SCAN+rVV10", "starting_structure": "a guess, made by putting other elements into another crystal's structure, with its cell estimated from like compounds, by learned potentials and a fit to DFT's volumes"}, "ground_state": {"method": "r²SCAN+rVV10", "program": "our DFT code", "energy_above_hull_meV_per_atom": 94, "magnetic_order": "none"}, "notes_on_the_results": {"notes": ["The basins leave out 19% of the cell, where the density is under 0.001 electrons per bohr³."]}, "run_times": {"this_property": ["Our DFT code, r²SCAN+rVV10 single point with Bader charges (12 atoms, 100 k-points): 83 s on 4 vCPUs (Intel Xeon)."]}}